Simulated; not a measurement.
{"series": "Adsorption of OHx on α-cristobalite SiO₂(101) with 4.9 F per nm²", "what_changes": "the number of H", "about": "These values are gathered from the members' own records, and the series may have further members that aren't given here. A pair of members is compared in the methods that have both. The methods disagree on it if two put it in opposite orders, each by more than any stated margin, and it's otherwise too close to tell if one is within that margin. Signs are counted likewise. A percentage is null where the mean size is within the margin. Agreement between methods doesn't show that they're right.", "quantities": [{"quantity": "adsorption energy, in eV", "methods_and_checks": ["Plane-wave PAW DFT, with one adsorbate in a periodic slab's cell. A learned potential proposed the poses, r²SCAN+rVV10 relaxed the best, and the other functionals took its lowest structure, which they relaxed again on metals and left as it was elsewhere, so another form may be lower in them. Each value is for the lowest structure found in which the adsorbate stays whole, counted from the clean slab and the free adsorbate, and is negative for binding. A member that reacted in every start, or in effect in its lowest structure, is missing. Reactions weren't searched for and no barrier was calculated, so a member with no remark on a lower product may be only metastable too. Members can also differ in their cell, as each one's coverage shows, and unlike surfaces in their slab's thickness and in how fully they're ended."], "members": [{"member": "O", "note": "0.6 per nm²; O bonded to the surface's Si at 1.65 Å, with 1 Si–O bond of the slab opened, reaching below the outermost atoms; its class is unchecked against measurements", "r²SCAN+rVV10": -1.08, "rev-vdW-DF2": -1.44, "RPBE-D3": -1.08, "HSE06-D3": -0.84, "ωB97M-V": -0.96}, {"member": "OH", "note": "0.6 per nm²; no bond to the surface; its class is unchecked against measurements", "r²SCAN+rVV10": -0.29, "rev-vdW-DF2": -0.25, "RPBE-D3": -0.18, "HSE06-D3": -0.17, "ωB97M-V": -0.23}, {"member": "H2O", "note": "0.6 per nm²; no bond to the surface; its class is unchecked against measurements", "r²SCAN+rVV10": -0.35, "rev-vdW-DF2": -0.26, "RPBE-D3": -0.24, "HSE06-D3": -0.27, "ωB97M-V": -0.33}], "agreement": {"margin": 0.05, "all methods": {"on_each_member's_sign": {"agree": 3, "disagree": 0}, "on_each_pair's_order": {"agree": 2, "disagree": 0, "too_close_to_tell": 1}}, "rev-vdW-DF2 against r²SCAN+rVV10": {"on_each_member's_sign": {"agree": 3, "disagree": 0}, "on_each_pair's_order": {"agree": 2, "disagree": 0, "too_close_to_tell": 1}, "mean_difference": -0.0767, "mean_absolute_difference_as_percent_of_the_mean_size": 28.5, "mean_absolute_difference_in_changes_between_members_as_percent_of_their_mean_size": 57.0}, "RPBE-D3 against r²SCAN+rVV10": {"on_each_member's_sign": {"agree": 3, "disagree": 0}, "on_each_pair's_order": {"agree": 3, "disagree": 0}, "mean_difference": 0.0733, "mean_absolute_difference_as_percent_of_the_mean_size": 12.8, "mean_absolute_difference_in_changes_between_members_as_percent_of_their_mean_size": 13.9}, "HSE06-D3 against r²SCAN+rVV10": {"on_each_member's_sign": {"agree": 3, "disagree": 0}, "on_each_pair's_order": {"agree": 3, "disagree": 0}, "mean_difference": 0.147, "mean_absolute_difference_as_percent_of_the_mean_size": 25.6, "mean_absolute_difference_in_changes_between_members_as_percent_of_their_mean_size": 20.3}, "ωB97M-V against r²SCAN+rVV10": {"on_each_member's_sign": {"agree": 3, "disagree": 0}, "on_each_pair's_order": {"agree": 3, "disagree": 0}, "mean_difference": 0.0667, "mean_absolute_difference_as_percent_of_the_mean_size": 11.6, "mean_absolute_difference_in_changes_between_members_as_percent_of_their_mean_size": 12.7}}}]}